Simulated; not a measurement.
{"property": "segregation of a dopant, solute or vacancy to a planar fault", "host": "Al3Sc", "host_structure": "L1₂", "fault": "superlattice intrinsic stacking fault on (1 1 1), with a shift of 1/3[-1 -1 2]", "guest": "Cr on a site of Al", "series": ["Guests on sites of Al at the superlattice intrinsic stacking fault on (1 1 1), with a shift of 1/3[-1 -1 2] in L1₂ Al3Sc"], "definition": "A segregation energy is that of the cell with the guest at a site, less that with it at the reference, 10.6 Å from the fault's middle. A negative one means that the fault binds the guest.", "method": "r²SCAN, with plane waves and PAW, in a fixed periodic cell of 120 sites, in which the faults lie 24 Å apart and the guest 10.0 Å from its images. The learned potential PET-MAD, which knows no charge, relaxed 15 starts, with the guest or its neighbours pushed off each site. r²SCAN relaxed every atom, from each ideal site, keeping each start's symmetry. The plane waves faded out smoothly about a cutoff of 480 eV, with Gaussian smearing of 0.2 eV, and energies are taken to zero width. It was relaxed on 3×3×1 k-points, and its energy is on 7×7×2. The DFT code's search for lower electronic states ran on each final structure, on the coarser mesh, and included magnetic ones. PBEsol and RPBE repeated the main sites as single points on r²SCAN's structures, at 390 and 390 eV. The structures were scaled by 0.996 for PBEsol and 1.013 for RPBE, which brings the pure host to that functional's own volume. There is no spin–orbit coupling, and no vibration or temperature. Neighbours are listed out to 3.53 Å, or to 1.22 times the nearest one's distance if that is more.", "known_errors": "These segregation energies haven't been checked against measurements. Wider or longer cells, or denser k-meshes, moved the energies of ten substitutional solutes in nonmagnetic elemental metals by 0.005 eV (5%) on average, and at most by 0.02. Larger cells weren't tried in compounds. A search with three times the starts and no symmetry changed one of 13 cases drawn at random, none of them an interstitial, by over 0.01 eV. That was Ni in TiN, by 0.06, which can leave its site in several directions. A metal's expansion is an estimate, corrected by the finer mesh's stress and a guessed stiffness, and can differ by 0.05 Å from its relaxed structure's.", "segregation_energy_on_the_site_nearest_the_fault's_middle_eV": {"r2SCAN": -0.173, "PBEsol": -0.217, "RPBE": -0.166}, "agreement": "The methods agree on the sign. They span 0.051, or 28% of their mean size.", "sites": [{"height_ang": 1.16, "segregation_energy_eV": {"r2SCAN": -0.173, "PBEsol": -0.217, "RPBE": -0.166}, "r2SCAN": {"without_the_guest": {"neighbours_ang": "2 Al at 2.744, 2 Al at 2.832, 2 Al at 2.854, 2 Sc at 2.891, 1 Sc at 2.910, 1 Sc at 2.919, 2 Al at 3.036", "bader_charge_e": -0.47}, "neighbours_ang": "2 Al at 2.771, 2 Al at 2.811, 2 Al at 2.852, 1 Sc at 2.876, 2 Al at 2.882, 1 Sc at 2.920, 2 Sc at 2.949", "move_off_the_site_ang": 0.12, "bader_charge_e": -0.22, "moment_muB": 3.46, "segregation_on_the_coarser_mesh_eV": -0.181}}, {"height_ang": 3.5, "segregation_energy_eV": {"r2SCAN": -0.066, "PBEsol": -0.095, "RPBE": -0.068}, "r2SCAN": {"without_the_guest": {"neighbours_ang": "2 Al at 2.854, 2 Al at 2.877, 1 Sc at 2.881, 2 Al at 2.886, 3 Sc at 2.890, 2 Al at 2.903", "bader_charge_e": -0.37}, "neighbours_ang": "2 Al at 2.795, 2 Al at 2.832, 2 Al at 2.846, 2 Al at 2.856, 1 Sc at 2.923, 2 Sc at 2.940, 1 Sc at 2.951", "move_off_the_site_ang": 0.03, "bader_charge_e": -0.16, "moment_muB": 3.5, "segregation_on_the_coarser_mesh_eV": -0.076}}, {"height_ang": 5.86, "segregation_energy_eV": {"r2SCAN": -0.026}, "r2SCAN": {"without_the_guest": {"neighbours_ang": "6 Al at 2.888, 4 Sc at 2.892, 2 Al at 2.891", "bader_charge_e": -0.43}, "neighbours_ang": "8 Al at 2.839, 3 Sc at 2.940, 1 Sc at 2.947", "move_off_the_site_ang": 0.0, "bader_charge_e": -0.17, "moment_muB": 3.55, "segregation_on_the_coarser_mesh_eV": -0.033}}, {"height_ang": 8.22, "segregation_energy_eV": {"r2SCAN": -0.021}, "r2SCAN": {"without_the_guest": {"neighbours_ang": "8 Al at 2.890, 3 Sc at 2.891, 1 Sc at 2.902", "bader_charge_e": -0.42}, "neighbours_ang": "6 Al at 2.841, 2 Al at 2.845, 3 Sc at 2.940, 1 Sc at 2.951", "move_off_the_site_ang": 0.0, "bader_charge_e": -0.16, "moment_muB": 3.56, "segregation_on_the_coarser_mesh_eV": -0.021}}, {"height_ang": 10.58, "role": "the reference", "stands_at_eV": 0.0, "r2SCAN": {"without_the_guest": {"neighbours_ang": "8 Al at 2.891, 4 Sc at 2.890", "bader_charge_e": -0.42}, "neighbours_ang": "7 Al at 2.842, 1 Al at 2.845, 2 Sc at 2.937, 2 Sc at 2.942", "move_off_the_site_ang": 0.0, "bader_charge_e": -0.16, "moment_muB": 3.56}}], "change_in_the_fault's_energy_for_each_percent_of_those_sites_mJ_per_m2": {"about": "It's an estimate for dilute guests spread at random, with no segregation. One part sums the energies on the 6 atomic planes of Al nearest the fault, and is uncertain by about 2.1, from the reference alone. The other is from the fault's own stress, as each per cent changes the lattice by +0.031%, taken as alike along all axes.", "r2SCAN": -9.9, "its_parts": {"from_the_sites": -8.8, "from_the_lattice": -1.1}}, "relaxation_volume_at_the_reference_from_the_cell's_pressure_r2SCAN_ang3": 2.1, "clean_fault_r2SCAN": {"energy_mJ_per_m2": 224, "expansion_along_the_normal_ang": -0.08, "volume_for_each_site_ang3": 17.03}, "perfect_crystal_r2SCAN": {"space_group": "Pm-3m (221)", "unstrained_cell_to_which_the_indices_refer": {"a_ang": 4.087, "b_ang": 4.087, "c_ang": 4.087, "alpha": 90.0, "beta": 90.0, "gamma": 90.0}, "bulk_modulus_at_fixed_shape_and_sites_GPa": 94}, "structures_r2SCAN": {"about": "The atoms are those nearest the guest, in Å from it, with z along the fault's normal.", "cell_ang": [[8.669, -5.005, 0.0], [0.0, 10.01, 0.0], [-2.89, -1.668, 23.551]], "at_a_height_of_1.16_ang": ["Cr 0.000 0.000 0.000", "Al -1.426 2.375 0.023", "Al -2.770 0.048 0.022", "Al -0.081 1.625 -2.293", "Al -1.448 -0.741 -2.294", "Al -0.028 1.657 2.319", "Al -1.452 -0.806 2.322", "Sc 1.433 -0.826 -2.353", "Al 2.880 0.050 0.024", "Al 1.396 -2.522 0.025", "Sc 1.426 -0.827 2.410", "Sc 1.440 2.572 -0.002", "Sc -1.510 -2.535 -0.002", "Al -2.841 1.640 -2.325", "Al 2.847 1.691 2.368", "Al -0.044 -3.316 2.368", "Al 2.930 1.642 -2.330", "Al 0.042 -3.359 -2.330", "Al -2.918 1.682 2.368", "Al -0.028 0.019 -4.672", "Al 4.297 2.423 0.025", "Al 0.048 -4.934 0.024", "Al 2.795 -3.357 -2.321", "Al 4.304 -0.741 -2.323", "Al 2.869 -3.313 2.362", "Sc -1.476 4.188 -2.286", "Sc -4.334 2.500 -0.001", "Al 1.409 0.862 4.724", "Al -0.043 -1.653 4.725", "Al -2.916 -3.314 2.372"], "at_the_reference": ["Cr 0.000 0.000 0.000", "Al -2.840 0.002 0.003", "Al 0.003 -1.640 -2.320", "Al 2.841 0.000 0.001", "Al 1.422 -2.459 0.002", "Al -1.421 2.462 0.001", "Al 1.424 0.818 -2.321", "Al -0.002 1.642 2.322", "Al -1.423 -0.818 2.324", "Sc -1.467 0.848 -2.398", "Sc -1.469 -2.545 0.001", "Sc 1.471 2.547 0.000", "Sc 1.468 -0.847 2.406", "Al -2.887 -1.666 -2.360", "Al -0.001 -3.332 2.362", "Al 0.001 3.335 -2.360", "Al 2.886 1.669 2.362", "Al 2.890 -1.668 -2.363", "Al -2.891 1.671 2.366", "Al -4.334 -2.502 0.001", "Al 0.001 -5.004 0.003", "Al -2.887 -3.332 2.369", "Sc -4.334 2.504 0.000", "Sc 4.337 0.833 -2.358", "Al -2.890 3.339 -2.358", "Sc 1.448 -4.172 -2.358", "Al -1.442 -0.838 -4.721", "Al 0.005 1.668 -4.721", "Al 2.890 3.334 -2.367", "Al 2.892 -3.337 2.360"]}, "run_times": ["r²SCAN relaxation of the perfect crystal, in the DFT code (4 atoms): 14 s on 8 vCPUs (AMD EPYC).", "a search of a boundary's structures on the learned potential PET-MAD (40 atoms): 38 s on 16 vCPUs (Intel Xeon).", "r²SCAN relaxation of a fault, with single points of it and of the perfect crystal, in the DFT code (40 atoms): 290 s on 16 vCPUs (AMD EPYC).", "a search of a guest's sites and forms on the learned potential PET-MAD (120 atoms): 37 s on 16 vCPUs (AMD EPYC).", "r²SCAN runs of the wide cell without a guest, in the DFT code, 2 runs (120 atoms): 127 to 266 s each on 16 vCPUs (AMD EPYC, Intel Xeon).", "r²SCAN relaxation and single point of a guest at one site, in the DFT code, 5 runs (120 atoms): 825 to 2,065 s each on 32 vCPUs (AMD EPYC, Intel Xeon).", "PBEsol search for the perfect crystal's volume, in the DFT code (4 atoms): 5 s on 8 vCPUs (AMD EPYC).", "PBEsol single points on r²SCAN's structures, in the DFT code, 3 runs (120 atoms): 366 to 961 s each on 16 vCPUs (AMD EPYC, AMD EPYC 9755, Intel Xeon).", "RPBE search for the perfect crystal's volume, in the DFT code (4 atoms): 6 s on 8 vCPUs (AMD EPYC).", "RPBE single points on r²SCAN's structures, in the DFT code, 3 runs (120 atoms): 865 to 1,043 s each on 16 vCPUs (Intel Xeon, Intel Xeon Platinum 8488C)."]}